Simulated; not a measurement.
{"material": "I4₁/amd TiO₂(112) on Cmc2₁ Bi₂GeO₅(100)", "family": "junctions of semiconductors and insulators", "design": {"substrate": "Bi2GeO5", "film": "TiO2 I4_1/amd", "fit": 1}, "method": "One abrupt interface between two stoichiometric slabs in vacuum, at 0 K, with the film strained to the substrate. Indices are on the axes of each space group's standard setting. Each crystal was relaxed beforehand in r²SCAN+rVV10 in VASP. The learned potential PET-MAD ranked its faces and endings, and with D3 chose the arrangement, and but for magnetic metals and some other magnets set the film's thinning and inner displacements and each slab's far face, which DFT holds as they are. r²SCAN+rVV10 in our DFT code (PAW, 480 eV, dipole correction) relaxed up to 6 Å on each side of the interface, and the same atoms of each slab alone, for up to three pairs of endings. The values are those of the pair with the highest work of separation less the cost of its two cuts, which is the potential's less what the bare slabs gain in DFT. Band edges are those of the unstrained bulk crystals in HSE06, plus any spin–orbit shift, lined up by the atoms' potentials in each slab's middle, and followed to the interface along any field there. The spin–orbit shifts of Bi₂GeO₅ are HSE06's own, on that build. They're how far the whole zone's edges move, against the mean potential, when the coupling is turned on.", "check_against_measurements": {"summary": "The valence offsets were compared with published measurements on 103 pairs, whatever face was measured, and the conduction offsets on 40, many of them derived from measured gaps. They were 0.91 and 0.93 eV off (root mean square). Half of the valence offsets were within 0.38 eV, but 19 missed by over 1 eV, and the worst by 3.9 eV. Sorted afterwards, those with a face that is said to be made neutral by a partly filled plane, or with a warning of a field, did no better than predicting no change, and those with a gap of over 6 eV were about 1.2 eV off. The work and the dipole are unchecked. About a fifth of the library was added after this comparison: most of its magnets, ordered alloys and semimetals, every crystal of over 24 atoms, and those with Pr, Nd or a noble gas.", "properties": {"valence offset": {"bar": "missed, with a mean error in a change of 0.92 eV, against a bar of 0.35 and 1.76 for predicting no change", "least_change_taken_as_resolved": "0.95 eV"}, "conduction offset": {"bar": "missed, with a mean error in a change of 0.70 eV, against a bar of 0.35 and 1.42 for predicting no change", "least_change_taken_as_resolved": "0.95 eV"}}}, "known_limit": "Our DFT code often warns that a k-mesh, which is shifted off Γ, lacks the crystal's symmetry. For 107 bulk crystals with that warning, the HSE06 gaps were within 0.1 eV of VASP's. Its effect on the slabs is untested.", "warnings": ["Nothing tests how far the two crystals would react in time, or whether this interface could be grown. Other faces, endings or oxygen contents can give very different values."], "caution": "Some of these results are doubtful; see the notes after them.", "substrate": {"formula": "Bi2GeO5", "space_group": "Cmc2_1", "lattice_lengths_A": [15.671, 5.484, 5.356], "face": "(100)", "cells_in_the_ending": 1, "outer_planes_before_relaxing": "O₂, Bi₂ at 1.3 Å, O₂ at 2.4 Å (the cut goes through a plane of O₄, and leaves it partly filled, with O₂)", "on_the_relaxed_bare_face": "each element's outermost atom lies at a depth of 0.0 Å for O, 0.9 Å for Bi and 3.5 Å for Ge", "hse06_gap_eV": 3.43, "r2scan_rvv10_gap_without_spin_orbit_coupling_eV": 2.92, "spin_orbit_coupling_included": true, "bare_ionisation_energy_eV": 8.16, "bare_electron_affinity_eV": 4.72}, "film": {"formula": "TiO2", "space_group": "I4_1/amd", "lattice_lengths_A": [3.785, 3.785, 9.516], "face": "(112)", "cells_in_the_ending": 1, "outer_planes_before_relaxing": "O₂, Ti₂ at 1.0 Å, O₂ at 1.9 Å, O₂ at 2.3 Å", "on_the_relaxed_bare_face": "each element's outermost atom lies at a depth of 0.0 Å for O and 1.0 Å for Ti", "note": "The lattice lengths are the unstrained crystal's, and the bare levels the strained film's.", "hse06_gap_eV": 3.59, "r2scan_rvv10_gap_without_spin_orbit_coupling_eV": 2.48, "spin_orbit_coupling_included": false, "bare_ionisation_energy_eV": 8.76, "bare_electron_affinity_eV": 5.17}, "fit": "1 cell of TiO₂(112) on 1 of Bi₂GeO₅(100), with [1-10] along [001], in 29.4 Å² and 96 atoms; the film is strained by +0.4% and +0.1% in the plane and −0.1% along its normal", "values": {"valence_offset_eV": 0.17, "conduction_offset_eV": 0.33, "work_of_separation_J_per_m2": 1.3, "shortest_distance_across_A": 2.08, "interface_dipole_eV": 0.78, "alignment": "staggered (type II), with the lower conduction edge in Bi₂GeO₅ and the higher valence edge in TiO₂"}, "standard_errors": {}, "definitions": {"valence_offset_eV": "The film's valence edge less the substrate's.", "conduction_offset_eV": "The film's conduction edge less the substrate's.", "work_of_separation_J_per_m2": "The energy to part the interface into two relaxed slabs, with the film still strained.", "shortest_distance_across_A": "The shortest distance between an atom of the substrate and one of the film.", "interface_dipole_eV": "How far joining raises the film's levels against the substrate's, from where a common vacuum level puts them."}, "search": ["the learned potential PET-MAD, with D3's dispersion, relaxed 32 placings, and has a work of separation of 1.34 J/m² for this one", "Bi₂GeO₅ ends, before relaxing and in one cell of its face, in O₂, Bi₂ at 1.3 Å, O₂ at 2.4 Å (the cut goes through a plane of O₄, and leaves it partly filled, with O₂)", "TiO₂ ends, before relaxing and in one cell of its face, in O₂, Ti₂ at 1.0 Å, O₂ at 1.9 Å, O₂ at 2.3 Å"], "other_endings": [], "bonding": "shortest distance across 2.08 Å (Ti–O, the film's atom first); contacts within 1.17 times their covalent radii and 0.7 Å of both atoms' shortest: Ti–O 6.8 per nm² at 2.08–2.09 Å, O–Bi 6.8 per nm² at 2.18–2.26 Å", "structure": {"cell_A": [[5.356, 0.0, 0.0], [0.0, 5.484, 0.0], [0.0, 0.0, 56.0]], "symbols": "O O Bi Bi O O Ge Ge O O O O Bi Bi O O O O Bi Bi O O Ge Ge O O O O Bi Bi O O O O Bi Bi O O Ge Ge O O O O Bi Bi O O O O Ti Ti O O O O Ti Ti O O O O Ti Ti O O O O Ti Ti O O O O Ti Ti O O O O Ti Ti O O O O Ti Ti O O O O Ti Ti O O", "substrate_atoms": 48, "positions_from_the_learned_potential_A": [[1.81, 4.87, 7.18], [4.49, 0.64, 7.18], [5.33, 4.47, 8.07], [2.65, 1.03, 8.08], [3.41, 5.01, 9.56], [0.73, 0.48, 9.56], [0.23, 1.7, 10.68], [2.9, 3.8, 10.68], [3.95, 2.35, 10.4], [1.27, 3.14, 10.39], [0.36, 1.16, 12.33], [3.04, 4.34, 12.33], [2.69, 1.23, 13.33], [0.02, 4.26, 13.33], [4.14, 0.05, 14.6], [1.46, 5.43, 14.6], [1.46, 2.69, 14.63], [4.14, 2.79, 14.63], [0.02, 1.52, 15.9], [2.69, 3.97, 15.9], [3.13, 1.81, 17.01], [0.45, 3.68, 17.01], [0.17, 4.46, 18.53], [2.84, 1.03, 18.53], [3.81, 4.99, 18.53], [1.13, 0.49, 18.53], [0.45, 3.68, 20.05], [3.13, 1.81, 20.05], [2.69, 3.97, 21.16], [0.02, 1.52, 21.16], [4.14, 2.79, 22.43], [1.46, 2.69, 22.43], [1.46, 5.43, 22.46], [4.14, 0.05, 22.46], [0.02, 4.26, 23.73], [2.69, 1.23, 23.73], [3.07, 4.39, 24.83], [0.35, 1.13, 24.69], [0.21, 1.63, 26.34], [2.89, 3.73, 26.42], [3.91, 2.24, 26.61], [1.26, 3.06, 26.66], [0.68, 0.38, 27.43], [3.33, 4.73, 27.76], [2.56, 1.15, 28.79], [5.26, 4.52, 29.23], [4.57, 1.06, 29.72], [1.85, 5.02, 30.13], [5.35, 1.78, 48.82], [1.18, 4.52, 48.82], [0.14, 0.26, 47.83], [1.04, 3.0, 47.84], [1.33, 1.12, 46.84], [5.21, 3.86, 46.84], [2.59, 3.22, 46.58], [3.94, 0.48, 46.58], [2.68, 1.54, 45.56], [3.85, 4.28, 45.56], [3.95, 2.54, 44.6], [2.58, 5.28, 44.6], [5.24, 4.62, 44.21], [1.29, 1.88, 44.21], [5.28, 2.9, 43.25], [1.26, 0.16, 43.25], [1.26, 3.91, 42.28], [5.28, 1.17, 42.28], [2.6, 0.46, 41.9], [3.94, 3.21, 41.89], [2.6, 4.22, 40.92], [3.93, 1.48, 40.92], [3.93, 5.23, 39.95], [2.6, 2.49, 39.95], [5.28, 1.78, 39.57], [1.26, 4.52, 39.57], [5.28, 0.05, 38.59], [1.26, 2.79, 38.59], [1.26, 1.07, 37.62], [5.28, 3.81, 37.62], [2.6, 3.1, 37.24], [3.94, 0.36, 37.24], [2.6, 1.37, 36.26], [3.93, 4.11, 36.26], [4.0, 2.37, 35.38], [2.56, 5.1, 35.33], [5.23, 4.46, 34.86], [1.27, 1.69, 34.9], [5.28, 2.71, 33.93], [1.27, 5.44, 33.94], [1.18, 3.76, 32.9], [0.14, 1.05, 32.8], [2.72, 0.21, 32.7], [3.81, 2.76, 32.8], [2.65, 3.9, 31.64], [3.95, 1.11, 31.71], [4.3, 4.64, 31.19], [2.57, 2.29, 30.76]], "relaxed_positions_A": [[1.81, 4.87, 7.18], [4.49, 0.64, 7.18], [5.33, 4.47, 8.07], [2.65, 1.03, 8.08], [3.41, 5.01, 9.56], [0.73, 0.48, 9.56], [0.23, 1.7, 10.68], [2.9, 3.8, 10.68], [3.95, 2.35, 10.4], [1.27, 3.14, 10.39], [0.36, 1.16, 12.33], [3.04, 4.34, 12.33], [2.69, 1.23, 13.33], [0.02, 4.26, 13.33], [4.14, 0.05, 14.6], [1.46, 5.43, 14.6], [1.46, 2.69, 14.63], [4.14, 2.79, 14.63], [0.02, 1.52, 15.9], [2.69, 3.97, 15.9], [3.13, 1.81, 17.01], [0.45, 3.68, 17.01], [0.17, 4.46, 18.53], [2.84, 1.03, 18.53], [3.81, 4.99, 18.53], [1.13, 0.49, 18.53], [0.45, 3.68, 20.05], [3.13, 1.81, 20.05], [2.69, 3.97, 21.16], [0.02, 1.52, 21.16], [4.14, 2.79, 22.43], [1.46, 2.69, 22.43], [1.46, 5.43, 22.46], [4.14, 0.05, 22.46], [0.02, 4.26, 23.73], [2.69, 1.23, 23.73], [3.04, 4.39, 24.8], [0.33, 1.13, 24.67], [0.19, 1.64, 26.32], [2.87, 3.74, 26.4], [3.88, 2.25, 26.57], [1.23, 3.07, 26.62], [0.65, 0.39, 27.42], [3.31, 4.75, 27.73], [2.53, 1.15, 28.79], [5.25, 4.52, 29.21], [4.55, 1.06, 29.71], [1.82, 5.02, 30.1], [5.35, 1.78, 48.82], [1.17, 4.53, 48.82], [0.13, 0.27, 47.84], [1.03, 3.01, 47.84], [1.32, 1.12, 46.85], [5.2, 3.86, 46.85], [2.58, 3.22, 46.59], [3.94, 0.48, 46.59], [2.68, 1.55, 45.57], [3.85, 4.29, 45.57], [3.95, 2.55, 44.6], [2.57, 5.29, 44.61], [5.24, 4.63, 44.21], [1.28, 1.89, 44.21], [5.27, 2.91, 43.26], [1.25, 0.16, 43.26], [1.25, 3.92, 42.29], [5.27, 1.18, 42.29], [2.59, 0.47, 41.9], [3.93, 3.21, 41.9], [2.59, 4.23, 40.93], [3.93, 1.48, 40.93], [3.93, 5.24, 39.96], [2.59, 2.49, 39.96], [5.27, 1.79, 39.57], [1.25, 4.53, 39.57], [5.27, 0.06, 38.6], [1.25, 2.8, 38.6], [1.25, 1.07, 37.63], [5.27, 3.81, 37.63], [2.59, 3.11, 37.24], [3.93, 0.37, 37.24], [2.59, 1.38, 36.27], [3.93, 4.12, 36.27], [3.99, 2.37, 35.37], [2.56, 5.11, 35.33], [5.23, 4.46, 34.86], [1.26, 1.69, 34.9], [5.27, 2.7, 33.93], [1.26, 5.44, 33.94], [1.17, 3.75, 32.89], [0.12, 1.04, 32.8], [2.71, 0.2, 32.69], [3.79, 2.76, 32.78], [2.66, 3.88, 31.65], [3.94, 1.09, 31.69], [4.29, 4.64, 31.16], [2.55, 2.28, 30.75]], "largest_force_eV_per_A": 0.039}, "notes_on_the_results": {"warnings": ["Bi₂GeO₅'s bare levels, and so the dipole, are those of its partly filled plane, and may be far from a real surface's. So may the line-up, where the crystals hardly bond.", "The joined cell has rearranged, moving an atom of O in Bi₂GeO₅ by 1.2 Å, and another search could end elsewhere.", "The comparison with measurements had no search of the whole zone, and took every spin–orbit shift from r²SCAN, so it doesn't test how the edges of Bi₂GeO₅ are found here."]}, "run_times": ["structure search with the learned potential PET-MAD and D3 (96 atoms): 196 s on 16 vCPUs (AMD EPYC).", "r²SCAN+rVV10 potentials and edges of a bulk crystal in our DFT code, 2 runs (6 to 16 atoms): 7 to 19 s each on 16 vCPUs (AMD EPYC, Intel Xeon).", "HSE06 band edges of a bulk crystal in our DFT code, 2 runs (6 to 16 atoms): 8 to 34 s each on 16 vCPUs (AMD EPYC, Intel Xeon).", "r²SCAN+rVV10 relaxation of a slab in our DFT code, 3 runs (48 to 96 atoms): 44 to 348 s each on 16 vCPUs (AMD EPYC, Intel Xeon).", "r²SCAN+rVV10 single point of a slab in our DFT code, 3 runs (48 to 96 atoms): 14 to 127 s each on 16 vCPUs (Intel Xeon).", "HSE06 band edges of Bi₂GeO₅, at listed points and over the zone, in our DFT code (16 atoms): 24 s on 16 vCPUs (Intel Xeon).", "HSE06 band edges of Bi₂GeO₅ over the zone, without and with spin–orbit coupling, each started from r²SCAN, in our DFT code (16 atoms): 368 s on 16 vCPUs (Intel Xeon).", "HSE06 band edges of TiO₂, at listed points and over the zone, in our DFT code (6 atoms): 12 s on 16 vCPUs (AMD EPYC)."]}